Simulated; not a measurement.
{"formula": "Fr2KGdI6", "space_group": "Fm-3m", "property": "Bader charges", "method": {"name": "r²SCAN+rVV10, with Bader's analysis of the density", "program": "our DFT code", "known_error": "In our tests on over 100 crystals, our DFT code's and VASP's mean charges of an element differed by 0.01 e in the median, and by about 0.3 e at most, in perchlorates, where our DFT code's match a calculation with all the electrons."}, "notes": ["A Bader charge is not an oxidation state: in a salt it's usually smaller, and in an alloy it also counts how the atoms share the space.", "Our own script averages the atoms' charges, and gives any maximum of the density on a bond between two like atoms of a non-metal or metalloid to those atoms.", "The values leave out spin–orbit coupling.", "The remaining notes are on the crystal's structure and ground state.", "Nearly all the compounds of Fr from which the hull is built are copies of like elements' compounds, so a missing competing phase is likelier than usual.", "The gap of a halide in r²SCAN+rVV10 is typically 25 to 35% too narrow, by our tests.", "With spin–orbit coupling a gap in r²SCAN+rVV10 is usually too narrow, so it needn't be nearer the real one than the gap without.", "r²SCAN+rVV10 can choose the wrong magnetic order, or give one to a crystal that really has none."], "caution": "The crystal's structure or ground state is in some doubt; see the notes after the results.", "values": {"mean_charges_e": {"Fr": 0.88, "K": 0.8, "Gd": 1.88, "I": -0.74}, "mean_basin_volumes_Å3": {"Fr": 52.3, "K": 19.9, "Gd": 17.8, "I": 57.8}}, "structure": {"cell": {"a": 12.576}, "sites": [["Fr", "8c", 0.25, 0.25, 0.25], ["K", "4a", 0, 0, 0], ["Gd", "4b", 0.5, 0.5, 0.5], ["I", "24e", 0.26, 0, 0]], "relaxed_in": "r²SCAN+rVV10", "starting_structure": "a guess, made by putting other elements into another crystal's structure, with its cell estimated from like compounds, by learned potentials and a fit to DFT's volumes"}, "ground_state": {"method": "r²SCAN+rVV10", "program": "our DFT code", "energy_above_hull_meV_per_atom": 34, "magnetic_order": "ferromagnetic", "kind_of_order_is_decided_in_this_method": false}, "notes_on_the_results": {"notes": ["The remaining notes are on the crystal's structure and ground state.", "The magnetic order is undecided, since the lowest states are too close to rank with confidence. The spins lie 8.9 Å or more apart and hardly couple, so they would be paramagnetic at all but the lowest temperatures."]}, "run_times": {"this_property": ["Our DFT code, r²SCAN+rVV10 single point with Bader charges (10 atoms, 108 k-points, spin-polarised): 3.2 min on 4 vCPUs (Intel Xeon)."]}}